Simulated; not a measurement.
{"property": "nucleation of a metal on a surface: a small cluster", "metal": "Mo", "atoms": 3, "substrate": "Si(100)-(2×1), with one OH and one H on each dimer, and every OH on the same side of the row", "series": ["Mo clusters on Si(100)-(2×1), with one OH and one H on each dimer, and every OH on the same side of the row, by the number of atoms", "Clusters of 3 atoms on Si(100)-(2×1), with one OH and one H on each dimer, and every OH on the same side of the row, by the metal", "Clusters of 3 Mo atoms, by the substrate"], "slab": "The slab was cut from the bulk crystal, with 7 atomic layers and an H-capped back. The lowest 2 layers and their H are held. Its cell has 84 atoms.", "method": "Plane-wave PAW DFT, with a dipole correction, a 2×2 k-mesh shifted off Γ and 0.03 eV of Gaussian smearing, from which the energies are extrapolated to none. r²SCAN+rVV10 (cutoff 570 eV) chose the structures. PBEsol (510 eV) and rev-vdW-DF2 (510 eV) relaxed those again wherever they give a value, with no wider search. All are on r²SCAN+rVV10's lattice. In the DFT code each final energy had a search for lower electronic states with collinear spins, which doesn't try every magnetic order. There is no spin–orbit, zero-point or thermal term, and no vibrations were calculated. The free atom is in each method's lowest state, which needn't be the real atom's.", "search": "The learned potentials PET-MAD-S v1.6.0 and PET-OMat-S v1.0.0 (with D3) and a third one relaxed 594 random, grown and altered starts, some of them as deep as the lone adatom, and any that split or came within 4.3 Å of its periodic image was dropped. r²SCAN+rVV10 at 450 eV on a 1×1 k-mesh shifted off Γ began to relax 22 of their low structures, and went on with 3, of which 1 had the full settings. A potential also chose some of the relaxations' steps, but every structure here ends on DFT's own forces (at most 0.06 eV/Å, or 0.08 in the other relaxed methods). The lone adatom was relaxed from a structure that another search had found. The lowest cluster was relaxed from a structure that another search had found.", "definitions": "On the learned potentials most of this metal's clusters break bonds of this surface, so flat and heaped ones aren't compared. The energies are of the lowest structure that was met by relaxing clusters onto the surface, and include any reaction, so the binding against free atoms is only a lower bound. A positive binding is a gain.", "known_errors": "This method missed our own marks against measurements. In r²SCAN+rVV10, dimers' binding on metals had a median error of 47% (0.09 eV; always guessing the measured median gives 34%), too strong in 6 of 14, with the right sign in 10 of 11 changes over 0.1 eV. Lone atoms' binding, nearly all on metals, had a median error of 26% (0.53 eV; always guessing the measured median gives 15%), too strong in 21 of 26, with the right sign in 48 of 62 changes over 0.1 eV. Whether the flat cluster of six is the lower gave the observed wetting in 50 of 59 pairs, and wrongly said 'wets' in 9 and 'does not wet' in 0, while guessing that metals alone are wetted gets 50. No nitride, silica or passivated face was among these. A search of twice the effort from another seed, on 5 random pairs of this sort, ended over 0.1 eV lower for 3 of 10 structures and as much higher for 1 (by at most 0.6 eV, or 4% of that one's binding against free atoms).", "doubts": ["Some of these results are doubtful; see the notes after them."], "energies_eV": {"binding per atom, against lone adatoms": {"r²SCAN+rVV10": 0.28, "PBEsol": 0.36, "rev-vdW-DF2": 0.47}, "energy per atom over the bulk metal": {"r²SCAN+rVV10": 2.07, "PBEsol": 1.67, "rev-vdW-DF2": 1.97}, "binding per atom, against free atoms": {"r²SCAN+rVV10": 3.91, "PBEsol": 5.45, "rev-vdW-DF2": 4.79}}, "agreement_on_the_sign": {"binding per atom, against lone adatoms": "all 3 methods agree"}, "structures_in_r²SCAN+rVV10": {"surface_cell_ang": [[10.87, 0.0], [0.0, 10.87]], "lowest": {"shape": "planar", "distances_between_neighbours_ang": [2.38, 3.0], "each_atom's_nearest_in_the_slab_ang": ["H 1.73, O 2.29, Si 2.48, Si 2.48, Si 2.50", "Si 2.50, Si 2.50, Si 2.60, Si 2.66, Si 2.68", "Si 2.41, Si 2.43, Si 2.53, Si 2.56, Si 2.61, Si 2.75"], "heights_over_the_clean_slab's_highest_atom_but_H_ang": [-1.24, -3.33, -3.51], "slab_bonds_parted": {"H–Si": 1, "Si–Si": 3}, "largest_move_of_a_slab_atom_but_H_ang": 1.68, "atoms'_Hirshfeld_moments_muB": [0.0, 0.0, 0.0], "moment_of_the_cell_muB": 0.0, "highest_filled_and_lowest_empty_level_on_the_mesh_from_the_vacuum_eV": [-3.95, -3.49], "binding_within_the_cluster_lifted_off_and_frozen_eV": 3.1, "binding_of_that_frozen_cluster_to_the_slab_eV": 8.64, "distance_to_its_periodic_image_ang": 8.2, "atoms_from_its_middle_ang": ["Mo -0.52 -1.45 1.45", "Mo -0.79 -0.35 -0.64", "Mo 1.31 1.80 -0.81"], "nearest_slab_atoms_ang": ["H -1.91 -0.71 2.16", "O 0.78 -3.17 2.23", "Si 1.32 0.11 0.91", "Si 2.80 3.48 0.11", "Si -1.36 0.89 1.47", "Si 1.55 -0.73 -1.43", "Si -2.50 -2.25 0.14", "Si -1.15 2.15 -1.28", "Si 0.33 2.61 1.40", "H 0.16 -3.87 2.55", "Si 2.91 0.68 -2.76", "Si 0.12 3.33 -2.88", "Si 0.06 -2.10 -2.76", "Si -2.48 0.73 -2.74", "Si 4.21 1.98 -1.19", "Si 1.58 4.63 -1.59", "Si -3.73 -0.70 -1.36", "Si -1.31 -3.50 -1.45", "Si 1.80 -3.81 0.97", "Si 1.53 2.00 -4.17"]}}, "lone_adatom": {"binding_against_the_free_atom_eV": {"r²SCAN+rVV10": 3.63, "PBEsol": 5.08, "rev-vdW-DF2": 4.33}, "in_r²SCAN+rVV10": {"each_atom's_nearest_in_the_slab_ang": ["Si 2.30, Si 2.35, Si 2.36, Si 2.39"], "heights_over_the_clean_slab's_highest_atom_but_H_ang": [-2.9], "slab_bonds_parted": {"Si–Si": 1}, "largest_move_of_a_slab_atom_but_H_ang": 0.62, "bader_charge_e": -0.07, "atoms'_Hirshfeld_moments_muB": [0.0], "moment_of_the_cell_muB": 0.0, "highest_filled_and_lowest_empty_level_on_the_mesh_from_the_vacuum_eV": [-4.15, -3.55]}}, "free_atom's_unpaired_electrons": {"r²SCAN+rVV10": 6.0, "PBEsol": 6.0, "rev-vdW-DF2": 6.0, "HSE06+D3(BJ)": 6.0}, "bulk_metal_cohesive_energy_eV": {"r²SCAN+rVV10": 5.99, "PBEsol": 7.12, "rev-vdW-DF2": 6.76}, "clean_slab_in_r²SCAN+rVV10": {"band_edges_from_the_vacuum_on_a_2x2_mesh_through_Gamma_eV": [-4.86, -3.55]}, "other_runs": "Those of the lone adatom, the clean slab and the other references are in this pair's record of two atoms, and each smaller cluster's in its own.", "notes_on_the_results": {"doubts": ["Under the lone adatom, a slab atom over 4.5 Å away moved by 1.6 Å, so its energy may include a change of the surface itself.", "The lone adatom lies 2.9 Å below the slab's highest atom but H, and so in the surface or a hollow of it.", "Under the lowest cluster of 2, a slab atom over 4.5 Å away moved by 1.8 Å, so its energy may include a change of the surface itself.", "An atom of the lowest cluster of 2 lies 2.8 Å below the slab's highest atom but H, and so in the surface or a hollow of it.", "Under the lowest cluster, a slab atom over 4.5 Å away moved by 1.5 Å, so its energy may include a change of the surface itself.", "An atom of the lowest cluster lies 3.5 Å below the slab's highest atom but H, and so in the surface or a hollow of it.", "On the learned potentials, bonds of the slab parted under 77% of the clusters of four that were let down on it. Such structures are many, so a lower one may well have been missed, for the lone adatom too."]}, "run_times": ["relaxations with a learned potential, and not DFT, 2 runs (87 atoms): 14 to 31 s each on one shared H100.", "search for a cluster's structures on the learned potential PET-MAD-S v1.6.0 (87 atoms): 971 s on 8 vCPUs (Intel Xeon).", "search for a cluster's structures on the learned potential PET-OMat-S v1.0.0 (87 atoms): 813 s on 8 vCPUs (Intel Xeon).", "r²SCAN+rVV10 points of a first look at a cluster, in the DFT code, 6 runs (87 atoms): 242 to 624 s each on 8 vCPUs (AMD EPYC, Intel Xeon).", "r²SCAN+rVV10 points of a first look at a cluster (first steps chosen on PET-OMat-S v1.0.0, corrected to them), in the DFT code, 3 runs (87 atoms): 205 to 498 s each on 8 vCPUs (AMD EPYC 9755, Intel Xeon).", "r²SCAN+rVV10 points of a first look at a cluster (first steps chosen on PET-MAD-S v1.6.0, corrected to them), in the DFT code, 3 runs (87 atoms): 258 to 613 s each on 8 vCPUs (AMD EPYC 9755, Intel Xeon).", "r²SCAN+rVV10 points that relax a cluster (first steps chosen on PET-MAD-S v1.6.0, corrected to them), in the DFT code (87 atoms): 243 s on 8 vCPUs (AMD EPYC 9755).", "r²SCAN+rVV10 points that relax a cluster, with the search for lower states (first steps chosen on PET-MAD-S v1.6.0, corrected to them), in the DFT code (87 atoms): 797 s on 16 vCPUs (AMD EPYC 9755).", "search for a cluster's structures at the lone adatom's depth, on the learned potential PET-MAD-S v1.6.0, 4 runs (87 atoms): 99 to 257 s each on 16 vCPUs (AMD EPYC, Intel Xeon).", "search for a cluster's structures at the lone adatom's depth, on the learned potential PET-OMat-S v1.0.0, 4 runs (87 atoms): 158 to 274 s each on 16 vCPUs (AMD EPYC, Intel Xeon).", "r²SCAN+rVV10 points of a first look at a cluster (first steps chosen on PET-MAD-S v1.6.0, corrected to them), in the DFT code, 6 runs (87 atoms): 22 to 36 s each on one H100.", "r²SCAN+rVV10 points of a first look at a cluster (first steps chosen on PET-OMat-S v1.0.0, corrected to them), in the DFT code, 4 runs (87 atoms): 22 to 38 s each on one H100.", "r²SCAN+rVV10 points that relax a cluster (first steps chosen on PET-MAD-S v1.6.0, corrected to them), in the DFT code (87 atoms): 27 s on one H100.", "r²SCAN+rVV10 points that relax a cluster (first steps chosen on PET-OMat-S v1.0.0, corrected to them), in the DFT code (87 atoms): 17 s on one H100.", "PBEsol points that relax a cluster, with the search for lower states (first steps chosen on PET-MAD-S v1.6.0, corrected to them), in the DFT code (87 atoms): 125 s on 16 vCPUs (AMD EPYC).", "rev-vdW-DF2 points that relax a cluster, with the search for lower states (first steps chosen on PET-MAD-S v1.6.0, corrected to them), in the DFT code (87 atoms): 169 s on 16 vCPUs (AMD EPYC).", "r²SCAN+rVV10 single points of a cluster lifted off its slab, with the search for lower states, in the DFT code (3 atoms): 285 s on 8 vCPUs (AMD EPYC).", "r²SCAN+rVV10 points that relax a cluster, with the search for lower states, in the DFT code (87 atoms): 31 s on one H100.", "PBEsol points that relax a cluster, with the search for lower states, in the DFT code (87 atoms): 25 s on one H100.", "rev-vdW-DF2 points that relax a cluster, with the search for lower states, in the DFT code (87 atoms): 20 s on one H100.", "r²SCAN+rVV10 single points of a cluster lifted off its slab, with the search for lower states, in the DFT code (3 atoms): 13 s on one H100."]}